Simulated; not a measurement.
{"film": "amorphous Ga–Zn oxide (Ga:Zn = 5:1)", "defect": "an oxygen vacancy", "series": "Oxygen vacancies in amorphous Ga–Zn oxide (Ga:Zn = 5:1), from site to site", "method": "Plane-wave PAW DFT in our DFT code, at the one k-point (¼, ¼, ¼) and at the film's own fixed lattice. r²SCAN found the structures, with the middle of a smooth cutoff at 330 eV in the searches and then at 540 eV. HSE06, DD-PBE0 and HISS are single points at those structures, at 510 eV. DD-PBE0 has 1/ε∞ = 0.309 of exact exchange, by the film's calculated ε∞, and HISS is a double range-separated hybrid. An even number of electrons was relaxed without spin, and then tested for a lower magnetic state in r²SCAN, but in the hybrids only at saddles with a narrow gap. \"HSE06, relaxed\" is no single point, but has each structure converged again in HSE06. At each charge DFT relaxed starting structures about the site, and for a full shell that stayed there a learned potential proposed more. The lowest form at the site was taken, which needn't be the lowest in the cell. Where hops were searched, it then settled, step by step, into any lower minimum that it reaches with its electrons kept, either over less than 0.2 eV or, if that minimum is no hop away, by a way no higher than its lowest hop. Values are for the settled form unless they say otherwise. A vacancy lies at that O site of the perfect film which is left over when all O are matched to those by the least movement, so it can move while trapped electrons stay on some of the same metals. An ionised one often settles at another site, and its main level then includes that move. Annealing, which wasn't done, would let an ionised one find lower sites and the glass close up further about it, and so raise its levels. A hop moves an O or H by over 1.5 Å to another site, or changes what an H is bonded to. It keeps any trapped electrons at every minimum and saddle on its way, and in r²SCAN has a barrier back of at least 0.15 eV. Its barrier is r²SCAN's highest saddle over the start, with no zero-point energy or correction for images. Where it has several, those within 0.1 eV of that one were tested too, and some lower ones, as where its prefactor is large. Its rate adds the waiting time over any of them that lengthens the wait by a quarter or more in some method. An untested one may still be the slowest. A rate is along that one way, and counts no time in any minimum but the start. A hop's end may fall further. A single hop may be undone, so these aren't the activation energies of diffusion. Climbing-image nudged elastic bands (NEBs) ran towards the likeliest neighbouring minima. A saddle was sought at each hump, and any that converged was relaxed down both sides, until saddles, or NEBs with no hump, joined the two ends, or a few rounds had run. The lowest hops found are given, with each sort of end in turn. Rates are from harmonic transition-state theory with quantum modes and no thermal expansion, times Skodje and Truhlar's tunnelling factor for a parabolic barrier. A prefactor is one saddle's rate divided by exp(−barrier/kT), so it includes the zero-point energy, which the barrier leaves out. Every method's rate has r²SCAN's prefactor, in which any other mode within 15 cm⁻¹ of zero counts as 15. The modes are the whole cell's, at the lower cutoff. Structures and charges are r²SCAN's. In, Ga and Zn count as bonded to O within 2.65, 2.35 and 2.5 Å, and to H within 2.45, 2.2 and 2.25. A bond to O is broken or made if it passes that by 0.15 Å on both sides. Coordinates are in Å from the O, the vacant site, the H or the middle of two H.", "film's_making": "The film is modelled by 8 cubic, periodic and stoichiometric cells of 174 atoms, with no surface and no hydrogen of their own. A learned potential cooled each from a melt, at 10 K/ps from 1,900 to 700 K, at no pressure. r²SCAN relaxed the cells to zero pressure, though a cube keeps a shear stress of about 1 GPa, and aged them: it put a vacancy (neutral, and +2) or a proton at each O, or a hydride beside each metal atom, relaxed, undid that and relaxed again, and kept any form that was over 0.04 eV lower with no O–O or metal–metal bond. A wider search can still find lower ones. A sputtered or ALD film isn't made so, and its structure may differ.", "known_errors": "At 34 sites r²SCAN's search was repeated with twice the effort and another seed. Of their 50 lowest barriers, 37 stayed within 0.05 eV. The rest moved by a median of 24%, and three several-fold, mostly as the defect began in another form. At the full cutoff and with opposite finite differences, 12 hops' r²SCAN prefactors moved by 0.08 of a decade (root mean square; 20%), but the harmonic approximation itself wasn't tested. Converged again in cells eight times as large, in r²SCAN at the lower cutoff, 61 barriers moved by 0.10 eV (root mean square; 12% of their mean), and most where the defect rearranges the film widely. Nine more had saddles whose filled level lay over r²SCAN's conduction edge or within 0.3 eV of it, and at least four of those ionised. Even with their electrons kept at the defect, the nine fell by 25% on average (17% in HSE06 at those structures), and two by over 75%. At the same structures, 31 r²SCAN barriers differed in VASP by 0.05 eV (root mean square; 6%). Against the RPA at the same structures, 36 barriers of defects with H were on average 12% lower in r²SCAN, and 7 to 8% in HSE06 and DD-PBE0, while HISS's scattered by 12%. For 24 of bare vacancies, the root mean square difference was 5% in HSE06 and DD-PBE0, 10% in r²SCAN and 14% in HISS. ", "lab_check": "We found no measured barrier or rate that is known to be this defect's, so these values are unchecked. Models of films' anneals and transistors' drift that were built on like calculations have missed their tests against measurements.", "cell": {"atoms": "Ga60 Zn12 O102", "side_Å": 12.83, "film's_density_g/cm³": 5.2}, "site": "cell 3, site 162 (Ga3), an O that was chosen at random, apart from its cell's others", "charges": [{"charge": "+2", "start": {"vacant_O_site_in_the_perfect_film,_which_isn't_the_chosen_one": {"its_metals_(and_how_many_O_each_has)": "Ga at 1.90 Å (5 O), Ga at 1.93 Å (5 O), Ga at 1.96 Å (5 O)", "Bader_charge_e": -1.31, "electron's_potential_energy_over_the_mean_at_O_eV": 0.54}}, "search": "19 relaxations at neighbouring places, 43 NEBs and 65 saddles", "hops": [{"hop": "the vacancy moves", "saddles_on_the_way": 1, "film's_change": {"furthest_move": "O by 1.64 Å", "move_over_0.5_Å": "1 O", "bonds_broken": "1 Ga–O", "bonds_made": "1 Ga–O"}, "saddle": {"its_unstable_mode_moves_most": "O", "moving_O's_metals": "Ga at 1.80 Å (4 O), Ga at 1.85 Å (5 O)", "atoms_within_3.5_Å_of_the_moving_O_xyz": "O 0.00 0.00 0.00; Ga -0.27 0.46 -1.72; Ga 1.20 -1.20 0.74; Ga -0.66 2.15 0.74; O -1.14 1.97 -1.02; Ga -1.67 -0.44 1.89; O -0.08 -1.41 2.21; O -0.84 1.18 2.34; O 2.33 -1.49 -0.82; O 2.49 0.08 1.64; Ga 2.55 1.68 0.71; O 1.04 2.73 1.27; O 0.82 -3.13 0.46; O -0.60 -0.52 -3.19; O 0.68 1.63 -2.91", "imaginary_wavenumber_cm⁻¹": 90}, "end": {"metals_about_the_emptied_site": "Ga3"}, "end_over_the_start_eV": {"r²SCAN": 0.08, "HSE06": 0.07, "DD-PBE0": 0.09, "HISS": 0.14, "HSE06, relaxed": 0.07}, "barrier_eV": {"r²SCAN": 0.28, "HSE06": 0.28, "DD-PBE0": 0.29, "HISS": 0.33, "HSE06, relaxed": 0.28}, "barrier's_range_across_methods": {"eV": 0.05, "percent_of_their_mean": 17}, "zero-point_change_eV": -0.03, "rates": {"100 °C": {"prefactor_THz": 77.0, "log10_of_the_rate_per_second": {"r²SCAN": 10.1, "HSE06": 10.2, "DD-PBE0": 10.0, "HISS": 9.5, "HSE06, relaxed": 10.1}, "range_in_decades": 0.7}, "250 °C": {"prefactor_THz": 75.0, "log10_of_the_rate_per_second": {"r²SCAN": 11.1, "HSE06": 11.2, "DD-PBE0": 11.1, "HISS": 10.7, "HSE06, relaxed": 11.2}, "range_in_decades": 0.5}, "400 °C": {"prefactor_THz": 74.0, "log10_of_the_rate_per_second": {"r²SCAN": 11.8, "HSE06": 11.8, "DD-PBE0": 11.7, "HISS": 11.4, "HSE06, relaxed": 11.8}, "range_in_decades": 0.4}}}, {"hop": "the vacancy moves", "saddles_on_the_way": 1, "film's_change": {"furthest_move": "O by 1.63 Å", "move_over_0.5_Å": "1 O, 1 Zn and 1 Ga", "bonds_broken": "3 Ga–O and 1 Zn–O", "bonds_made": "2 Ga–O and 1 Zn–O"}, "saddle": {"its_unstable_mode_moves_most": "O", "moving_O's_metals": "Ga at 1.74 Å (4 O), Zn at 1.85 Å (4 O)", "atoms_within_3.5_Å_of_the_moving_O_xyz": "O 0.00 0.00 0.00; Ga 0.23 1.48 0.87; Zn -1.23 -1.27 -0.53; O 0.77 2.62 -0.54; O -0.02 -1.86 -2.24; Ga 0.36 1.85 -2.24; O 1.38 1.34 2.29; O 0.68 -2.98 0.12; O -1.91 -2.24 1.11; Ga 1.33 -0.43 2.86; Ga 1.67 -1.18 -2.45; O 2.70 -0.92 1.72; O -0.83 2.80 1.64; O 1.55 0.62 -2.91; O -2.59 -1.13 -1.90; Ga 2.36 -2.40 0.66; O 2.81 -1.72 -1.04", "imaginary_wavenumber_cm⁻¹": 144}, "end": {"metals_about_the_emptied_site": "Ga2Zn"}, "end_over_the_start_eV": {"r²SCAN": -0.19, "HSE06": -0.25, "DD-PBE0": -0.32, "HISS": -0.48, "HSE06, relaxed": -0.25}, "barrier_eV": {"r²SCAN": 0.57, "HSE06": 0.61, "DD-PBE0": 0.6, "HISS": 0.54, "HSE06, relaxed": 0.61}, "barrier's_range_across_methods": {"eV": 0.06, "percent_of_their_mean": 11}, "zero-point_change_eV": -0.01, "rates": {"100 °C": {"prefactor_THz": 8.3, "log10_of_the_rate_per_second": {"r²SCAN": 5.2, "HSE06": 4.7, "DD-PBE0": 4.8, "HISS": 5.6, "HSE06, relaxed": 4.7}, "range_in_decades": 0.9}, "250 °C": {"prefactor_THz": 8.5, "log10_of_the_rate_per_second": {"r²SCAN": 7.4, "HSE06": 7.1, "DD-PBE0": 7.1, "HISS": 7.7, "HSE06, relaxed": 7.1}, "range_in_decades": 0.6}, "400 °C": {"prefactor_THz": 8.6, "log10_of_the_rate_per_second": {"r²SCAN": 8.7, "HSE06": 8.4, "DD-PBE0": 8.4, "HISS": 8.9, "HSE06, relaxed": 8.4}, "range_in_decades": 0.5}}}, {"hop": "the vacancy moves", "saddles_on_the_way": 1, "film's_change": {"furthest_move": "O by 2.13 Å", "move_over_0.5_Å": "6 O, 1 Zn and 2 Ga", "bonds_broken": "2 Ga–O and 3 Zn–O", "bonds_made": "2 Ga–O and 3 Zn–O"}, "saddle": {"its_unstable_mode_moves_most": "O", "moving_O's_metals": "Ga at 1.80 Å (4 O), Ga at 1.86 Å (5 O)", "atoms_within_3.5_Å_of_the_moving_O_xyz": "O 0.00 0.00 0.00; Ga -1.49 0.76 0.66; Ga 1.76 -0.11 -0.57; O 1.27 -2.11 -0.68; O -0.55 2.34 1.20; Zn 1.38 0.03 2.34; O -2.39 -0.74 1.23; O 1.77 1.61 -1.52; O 2.63 0.65 0.97; Ga -0.14 -2.71 -1.80; Ga 0.46 1.68 -2.81; Ga 1.37 -2.90 0.97; Zn -1.38 -2.03 2.35", "imaginary_wavenumber_cm⁻¹": 153}, "end": {"metals_about_the_emptied_site": "Ga2Zn"}, "end_over_the_start_eV": {"r²SCAN": -0.74, "HSE06": -0.8, "DD-PBE0": -0.82, "HISS": -0.91, "HSE06, relaxed": -0.8}, "barrier_eV": {"r²SCAN": 0.6, "HSE06": 0.55, "DD-PBE0": 0.53, "HISS": 0.45, "HSE06, relaxed": 0.55}, "barrier's_range_across_methods": {"eV": 0.15, "percent_of_their_mean": 28}, "zero-point_change_eV": 0.01, "rates": {"100 °C": {"prefactor_THz": 18.0, "log10_of_the_rate_per_second": {"r²SCAN": 5.2, "HSE06": 5.9, "DD-PBE0": 6.1, "HISS": 7.2, "HSE06, relaxed": 5.9}, "range_in_decades": 2.0}, "250 °C": {"prefactor_THz": 21.0, "log10_of_the_rate_per_second": {"r²SCAN": 7.6, "HSE06": 8.0, "DD-PBE0": 8.2, "HISS": 9.0, "HSE06, relaxed": 8.1}, "range_in_decades": 1.4}, "400 °C": {"prefactor_THz": 23.0, "log10_of_the_rate_per_second": {"r²SCAN": 8.9, "HSE06": 9.2, "DD-PBE0": 9.4, "HISS": 10.0, "HSE06, relaxed": 9.3}, "range_in_decades": 1.1}}}]}, {"charge": "0", "start": {"vacant_O_site_in_the_perfect_film": {"its_metals_(and_how_many_O_each_has)": "Ga at 1.87 Å (5 O), Ga at 1.93 Å (5 O), Ga at 1.95 Å (5 O)", "Bader_charge_e": -1.34, "electron's_potential_energy_over_the_mean_at_O_eV": 0.28}, "trapped_electrons": {"of_the_highest_filled_level": "Ga with 3 O has 34% (and gains 1.01 e), Ga with 4 O has 9% (and gains 0.24 e)", "closest_of_those_metals": "Ga–Ga at 2.87 Å, against 3.60 in the perfect film"}}, "search": "15 relaxations at neighbouring places, 17 NEBs and 16 saddles", "ionising": "It can give electrons to the conduction band. In r²SCAN the lowest such way found has its top 0.48 eV over the start. That is only an upper bound, and has no rate, since the band lies well over its true edge at this k-point. That way is lower than any hop that was found at this charge, so in r²SCAN it would probably ionise first.", "hops": [{"hop": "the vacancy moves", "saddles_on_the_way": 1, "film's_change": {"furthest_move": "O by 2.74 Å", "move_over_0.5_Å": "3 O, 1 Zn and 1 Ga", "bonds_broken": "1 Ga–O and 3 Zn–O", "bonds_made": "3 Ga–O and 1 Zn–O"}, "saddle": {"its_unstable_mode_moves_most": "O", "moving_O's_metals": "Ga at 1.84 Å (4 O), Ga at 1.96 Å (5 O), Ga at 2.25 Å (4 O)", "atoms_within_3.5_Å_of_the_moving_O_xyz": "O 0.00 0.00 0.00; Ga 0.17 1.64 -0.80; Ga -1.18 -1.40 -0.69; Ga 1.28 -0.11 1.85; O -0.15 -1.59 -2.32; Zn -1.07 -1.33 2.39; O -2.27 -1.63 0.93; O 2.61 -0.09 -1.46; O -1.22 2.76 -0.06; O 1.59 2.65 -0.20; O -2.83 -0.75 -1.38; Zn 1.44 -0.71 -2.92; O -3.03 1.03 0.99; O 2.80 -1.24 1.42; O 2.20 1.50 2.13", "imaginary_wavenumber_cm⁻¹": 169}, "end": {"trapped_electrons": {"of_the_highest_filled_level": "Ga with 3 O has 28% (and gains 0.82 e), Zn with 3 O has 19% (and gains 0.38 e)", "closest_of_those_metals": "Ga–Zn at 2.41 Å, against 2.93 in the perfect film"}, "metals_about_the_emptied_site": "Ga2Zn"}, "end_over_the_start_eV": {"r²SCAN": -0.22, "HSE06": -0.23, "DD-PBE0": -0.28, "HISS": -0.42, "HSE06, relaxed": -0.23}, "barrier_eV": {"r²SCAN": 1.11, "HSE06": 1.32, "DD-PBE0": 1.5, "HISS": 1.66, "HSE06, relaxed": 1.34}, "barrier's_range_across_methods": {"eV": 0.55, "percent_of_their_mean": 39}, "zero-point_change_eV": -0.06, "rates": {"100 °C": {"prefactor_THz": 850.0, "log10_of_the_rate_per_second": {"HSE06": -2.9, "DD-PBE0": -5.4, "HISS": -7.5, "HSE06, relaxed": -3.1}, "range_in_decades": 4.5}, "250 °C": {"prefactor_THz": 760.0, "log10_of_the_rate_per_second": {"HSE06": 2.1, "DD-PBE0": 0.4, "HISS": -1.1, "HSE06, relaxed": 2.0}, "range_in_decades": 3.2}, "400 °C": {"prefactor_THz": 720.0, "log10_of_the_rate_per_second": {"HSE06": 4.9, "DD-PBE0": 3.6, "HISS": 2.4, "HSE06, relaxed": 4.8}, "range_in_decades": 2.5}}, "notes": ["At the saddle, in r²SCAN, the highest filled level lies over the conduction edge or within 0.3 eV of it, so in a larger cell the band may take its electrons."]}]}], "note_on_the_runs": "A run of rough relaxations has up to four, with the time of all and the steps of the longest.", "run_times": ["rough r²SCAN relaxations of a search, in our DFT code, 11 runs (173 atoms): 395 to 3,749 s each on 4 vCPUs (AMD EPYC, Intel Xeon).", "rough r²SCAN bands, with their saddles and descents, in our DFT code, 30 runs (173 atoms): 171 to 7,144 s each on 4 vCPUs (AMD EPYC, Intel Xeon).", "rough r²SCAN bands, with their saddles and descents, in our DFT code, 30 runs (173 atoms): 124 to 1,572 s each on 8 vCPUs (AMD EPYC, AMD EPYC 9755, Intel Xeon).", "r²SCAN saddle search and single point, in our DFT code, 5 runs (173 atoms): 13 to 17 s each on one H100.", "single points in HSE06, DD-PBE0, HISS, with the search for lower states, in our DFT code, 8 runs (173 atoms): 37 to 132 s each on one H100.", "HSE06 saddle search and single point, in our DFT code, 4 runs (173 atoms): 26 to 36 s each on one H100.", "r²SCAN relaxation and single point, in our DFT code, 4 runs (173 atoms): 12 to 18 s each on one H100.", "HSE06 relaxation and single point, in our DFT code, 4 runs (173 atoms): 20 to 26 s each on one H100.", "the whole cell's rough r²SCAN force constants, by finite differences, in our DFT code, 6 runs (173 atoms): 162 to 228 s each on one H100."]}